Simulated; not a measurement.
{"material": "I-42d AgAlSe₂(101) on Fm-3m CrN(100)", "family": "junctions of semiconductors and insulators", "design": {"substrate": "CrN", "film": "AgAlSe2", "fit": 1}, "method": "One abrupt interface between two stoichiometric slabs in vacuum, at 0 K, with the film strained to the substrate. Indices are on the axes of each space group's standard setting. Each crystal was relaxed beforehand in r²SCAN+rVV10 in VASP. The learned potential PET-MAD ranked its faces and endings, and with D3 chose the arrangement, and but for magnetic metals and some other magnets set the film's thinning and inner displacements and each slab's far face, which DFT holds as they are. r²SCAN+rVV10 in our DFT code (PAW, 480 eV, dipole correction) relaxed up to 6 Å on each side of the interface, and the same atoms of each slab alone, for up to three pairs of endings. The values are those of the pair with the highest work of separation less the cost of its two cuts, which is the potential's less what the bare slabs gain in DFT. Band edges are those of the unstrained bulk crystals in HSE06, plus any spin–orbit shift from r²SCAN in VASP, lined up by the atoms' potentials in each slab's middle, and followed to the interface along any field there.", "check_against_measurements": {"summary": "The valence offsets were compared with published measurements on 103 pairs, whatever face was measured, and the conduction offsets on 40, many of them derived from measured gaps. They were 0.91 and 0.93 eV off (root mean square). Half of the valence offsets were within 0.38 eV, but 19 missed by over 1 eV, and the worst by 3.9 eV. Sorted afterwards, those with a face that is said to be made neutral by a partly filled plane, or with a warning of a field, did no better than predicting no change, and those with a gap of over 6 eV were about 1.2 eV off. The work and the dipole are unchecked. About a fifth of the library was added after this comparison: most of its magnets, ordered alloys and semimetals, every crystal of over 24 atoms, and those with Pr, Nd or a noble gas.", "properties": {"valence offset": {"bar": "missed, with a mean error in a change of 0.92 eV, against a bar of 0.35 and 1.76 for predicting no change", "least_change_taken_as_resolved": "0.95 eV"}, "conduction offset": {"bar": "missed, with a mean error in a change of 0.70 eV, against a bar of 0.35 and 1.42 for predicting no change", "least_change_taken_as_resolved": "0.95 eV"}}}, "known_limit": "Our DFT code often warns that a k-mesh, which is shifted off Γ, lacks the crystal's symmetry. For 107 bulk crystals with that warning, the HSE06 gaps were within 0.1 eV of VASP's. Its effect on the slabs is untested.", "warnings": ["Real CrN has another antiferromagnetic order than this one.", "HSE06 can miss a magnet's gap by over 1 eV. It makes those of iron(III)'s and chromium(III)'s oxides too wide, and those of manganese(II)'s compounds too narrow.", "Nothing tests how far the two crystals would react in time, or whether this interface could be grown. Other faces, endings or oxygen contents can give very different values."], "substrate": {"formula": "CrN", "space_group": "Fm-3m", "lattice_lengths_A": [4.15, 4.15, 4.15], "face": "(100)", "cells_in_the_ending": 1, "outer_planes_before_relaxing": "Cr₂N₂, Cr₂N₂ at 2.1 Å", "on_the_relaxed_bare_face": "each element's outermost atom lies at a depth of 0.0 Å for N and 0.1 Å for Cr", "space_group_note": "The group is that without the spins. The cell was relaxed in a magnetic order of lower symmetry.", "hse06_gap_eV": 1.62, "r2scan_rvv10_gap_without_spin_orbit_coupling_eV": 0.29, "spin_orbit_coupling_included": false, "bare_ionisation_energy_eV": 4.92, "bare_electron_affinity_eV": 3.3}, "film": {"formula": "AgAlSe2", "space_group": "I-42d", "lattice_lengths_A": [5.976, 5.976, 10.875], "face": "(101)", "cells_in_the_ending": 1, "outer_planes_before_relaxing": "Se, Al at 0.5 Å, Se at 1.1 Å, Al at 1.8 Å", "on_the_relaxed_bare_face": "each element's outermost atom lies at a depth of 0.0 Å for Se, 1.1 Å for Al and 3.1 Å for Ag", "note": "The lattice lengths are the unstrained crystal's, and the bare levels the strained film's.", "hse06_gap_eV": 2.31, "r2scan_rvv10_gap_without_spin_orbit_coupling_eV": 1.78, "spin_orbit_coupling_included": true, "bare_ionisation_energy_eV": 6.3, "bare_electron_affinity_eV": 3.99}, "fit": "2 cells of AgAlSe₂(101) on 4 of CrN(100), with [010] along [01-1], in 68.8 Å² and 240 atoms; the film is strained by −3.5% and −3.8% in the plane and +3.9% along its normal", "values": {"valence_offset_eV": -0.09, "conduction_offset_eV": 0.6, "work_of_separation_J_per_m2": 1.16, "shortest_distance_across_A": 1.9, "interface_dipole_eV": 1.29, "alignment": "between types I and II, as the two valence edges are nearly level"}, "standard_errors": {}, "definitions": {"valence_offset_eV": "The film's valence edge less the substrate's.", "conduction_offset_eV": "The film's conduction edge less the substrate's.", "work_of_separation_J_per_m2": "The energy to part the interface into two relaxed slabs, with the film still strained.", "shortest_distance_across_A": "The shortest distance between an atom of the substrate and one of the film.", "interface_dipole_eV": "How far joining raises the film's levels against the substrate's, from where a common vacuum level puts them."}, "search": ["the learned potential PET-MAD, with D3's dispersion, relaxed 32 placings of 2 pairs of endings, and has a work of separation of 0.51 J/m² for this one", "CrN ends, before relaxing and in one cell of its face, in Cr₂N₂, Cr₂N₂ at 2.1 Å", "AgAlSe₂ ends, before relaxing and in one cell of its face, in Se, Al at 0.5 Å, Se at 1.1 Å, Al at 1.8 Å", "the potential has no spin, and was given Al in place of Cr", "in the search, magnetic CrN kept its bulk's structure throughout"], "other_endings": ["in the same DFT with AgAlSe₂ ending in Ag, Se at 0.7 Å, Ag at 1.3 Å, Se at 2.2 Å, which ranks 0.43 J/m² behind: valence offset −0.67 eV, conduction offset +0.02 eV, dipole +0.50 eV and work of separation 0.72 J/m², with a bare ionisation energy of 6.09 eV for AgAlSe₂ and Ag–N nearest across (its joined cell's furthest atom, of Ag, moved 0.78 Å)"], "bonding": "shortest distance across 1.90 Å (Al–N, the film's atom first); contacts within 1.17 times their covalent radii and 0.7 Å of both atoms' shortest: Al–N 2.9 per nm² at 1.90 Å, Se–Cr 5.8 per nm² at 2.49–2.75 Å", "magnetism": ["bulk CrN is antiferromagnetic, with 2.8 µB on Cr, which came lowest from 3 collinear starts in VASP's r²SCAN before it was relaxed, by 23 meV for each magnetic atom; longer and non-collinear orders weren't tried, and the real crystal's may differ", "in our DFT code's spheres, which differ from VASP's, its magnetic atoms nearest the interface have 2.3 µB on Cr, against 2.3 µB on Cr at the bare face; inside the slab they have 2.3 to 2.4 µB on Cr", "CrN's cells are counted as magnetic ones, and its slab's moments needn't cancel", "with spins started as in the bulk, the joined cell has 0.0 µB, and its parts 0.0"], "moments_of_the_structures_atoms_bohr_magnetons": [2.42, -0.0, -2.42, 0.0, 2.35, 0.04, -2.35, -0.04, 2.37, -0.0, -2.37, 0.0, 2.36, -0.0, -2.36, 0.0, 2.36, 0.0, -2.36, -0.0, 2.37, 0.0, -2.36, 0.0, 2.37, 0.0, -2.37, 0.0, 2.35, 0.0, -2.37, -0.0, 2.35, -0.01, -2.35, 0.0, 2.34, -0.01, -2.31, 0.03, 2.31, 0.01, -2.33, -0.0, 2.42, -0.0, -2.42, 0.0, 2.35, 0.04, -2.35, -0.04, 2.37, -0.0, -2.37, 0.0, 2.36, -0.0, -2.36, 0.0, 2.36, 0.0, -2.37, -0.0, 2.36, 0.0, -2.36, -0.0, 2.37, 0.0, -2.37, -0.0, 2.33, 0.0, -2.33, -0.0, 2.36, 0.0, -2.35, -0.0, 2.23, -0.03, -2.25, 0.02, 2.28, -0.0, -2.3, -0.01, 2.42, -0.0, -2.42, 0.0, 2.35, 0.04, -2.35, -0.04, 2.37, -0.0, -2.37, 0.0, 2.36, -0.0, -2.36, 0.0, 2.36, 0.0, -2.36, -0.0, 2.36, -0.0, -2.37, -0.0, 2.37, -0.0, -2.37, -0.0, 2.37, 0.0, -2.35, -0.0, 2.35, -0.0, -2.35, 0.01, 2.31, -0.03, -2.34, 0.01, 2.33, 0.0, -2.31, -0.01, 2.42, -0.0, -2.42, 0.0, 2.35, 0.04, -2.35, -0.04, 2.37, -0.0, -2.37, 0.0, 2.36, -0.0, -2.36, 0.0, 2.36, 0.0, -2.36, -0.0, 2.36, 0.0, -2.36, -0.0, 2.37, 0.0, -2.37, -0.0, 2.33, 0.0, -2.33, -0.0, 2.35, 0.0, -2.36, -0.0, 2.25, -0.02, -2.23, 0.03, 2.3, 0.01, -2.28, 0.0, 0.0, -0.0, -0.0, -0.0, -0.0, 0.0, -0.0, -0.0, 0.0, 0.0, -0.0, 0.0, 0.0, -0.0, 0.0, -0.0, -0.0, 0.0, 0.0, -0.0, 0.0, 0.0, 0.0, 0.0, -0.0, -0.0, 0.0, -0.0, -0.0, 0.01, 0.0, 0.02, -0.0, -0.0, 0.0, 0.0, 0.0, 0.0, -0.0, 0.0, -0.0, -0.0, 0.0, -0.0, -0.0, 0.0, -0.0, 0.0, 0.0, -0.0, -0.0, 0.0, -0.0, -0.0, -0.0, -0.0, 0.0, 0.0, -0.0, 0.0, 0.0, -0.01, -0.0, -0.02], "structure": {"cell_A": [[0.0, 5.765, 0.0], [-11.941, 0.0, 0.0], [0.0, 0.0, 57.6]], "symbols": "Cr N Cr N Cr N Cr N Cr N Cr N Cr N Cr N Cr N Cr N Cr N Cr N Cr N Cr N Cr N Cr N Cr N Cr N Cr N Cr N Cr N Cr N Cr N Cr N Cr N Cr N Cr N Cr N Cr N Cr N Cr N Cr N Cr N Cr N Cr N Cr N Cr N Cr N Cr N Cr N Cr N Cr N Cr N Cr N Cr N Cr N Cr N Cr N Cr N Cr N Cr N Cr N Cr N Cr N Cr N Cr N Cr N Cr N Cr N Cr N Cr N Cr N Cr N Cr N Cr N Cr N Cr N Cr N Cr N Cr N Cr N Cr N Cr N Cr N Cr N Cr N Cr N Cr N Cr N Cr N Cr N Cr N Cr N Cr N Cr N Cr N Cr N Cr N Ag Se Ag Se Al Se Al Se Ag Se Ag Se Al Se Al Se Ag Se Ag Se Al Se Al Se Ag Se Ag Se Al Se Al Se Ag Se Ag Se Al Se Al Se Ag Se Ag Se Al Se Al Se Ag Se Ag Se Al Se Al Se Ag Se Ag Se Al Se Al Se", "substrate_atoms": 176, "positions_from_the_learned_potential_A": [[-5.97, 1.84, 7.25], [-7.46, 3.28, 7.25], [-5.97, 4.72, 7.25], [-7.46, 0.4, 7.25], [-7.46, 3.38, 9.32], [-5.97, 4.83, 9.32], [-7.46, 0.5, 9.32], [-5.97, 1.94, 9.32], [-5.97, 4.93, 11.39], [-7.46, 0.61, 11.39], [-5.97, 2.05, 11.39], [-7.46, 3.49, 11.39], [-7.46, 0.71, 13.47], [-5.97, 2.15, 13.47], [-7.46, 3.59, 13.47], [-5.97, 5.03, 13.47], [-5.97, 2.26, 15.54], [-7.46, 3.7, 15.54], [-5.97, 5.14, 15.54], [-7.46, 0.82, 15.54], [-7.46, 3.8, 17.61], [-5.97, 5.24, 17.61], [-7.46, 0.92, 17.61], [-5.97, 2.36, 17.61], [-5.97, 5.35, 19.68], [-7.46, 1.02, 19.68], [-5.97, 2.47, 19.68], [-7.46, 3.91, 19.68], [-7.46, 1.13, 21.76], [-5.97, 2.57, 21.76], [-7.46, 4.01, 21.76], [-5.97, 5.45, 21.76], [-5.97, 2.67, 23.83], [-7.46, 4.12, 23.83], [-5.97, 5.56, 23.83], [-7.46, 1.23, 23.83], [-7.46, 4.22, 25.9], [-5.97, 5.66, 25.9], [-7.46, 1.34, 25.9], [-5.97, 2.78, 25.9], [-8.96, -0.0, 27.97], [-7.46, 1.44, 27.97], [-8.96, 2.88, 27.97], [-7.46, 4.32, 27.97], [-2.99, 1.84, 7.25], [-4.48, 3.28, 7.25], [-2.99, 4.72, 7.25], [-4.48, 0.4, 7.25], [-4.48, 3.38, 9.32], [-2.99, 4.83, 9.32], [-4.48, 0.5, 9.32], [-2.99, 1.94, 9.32], [-2.99, 4.93, 11.39], [-4.48, 0.61, 11.39], [-2.99, 2.05, 11.39], [-4.48, 3.49, 11.39], [-4.48, 0.71, 13.47], [-2.99, 2.15, 13.47], [-4.48, 3.59, 13.47], [-2.99, 5.03, 13.47], [-2.99, 2.26, 15.54], [-4.48, 3.7, 15.54], [-2.99, 5.14, 15.54], [-4.48, 0.82, 15.54], [-4.48, 3.8, 17.61], [-2.99, 5.24, 17.61], [-4.48, 0.92, 17.61], [-2.99, 2.36, 17.61], [-2.99, 5.35, 19.68], [-4.48, 1.02, 19.68], [-2.99, 2.47, 19.68], [-4.48, 3.91, 19.68], [-4.48, 1.13, 21.76], [-2.99, 2.57, 21.76], [-4.48, 4.01, 21.76], [-2.99, 5.45, 21.76], [-2.99, 2.67, 23.83], [-4.48, 4.12, 23.83], [-2.99, 5.56, 23.83], [-4.48, 1.23, 23.83], [-4.48, 4.22, 25.9], [-2.99, 5.66, 25.9], [-4.48, 1.34, 25.9], [-2.99, 2.78, 25.9], [-5.97, -0.0, 27.97], [-4.48, 1.44, 27.97], [-5.97, 2.88, 27.97], [-4.48, 4.32, 27.97], [-0.0, 1.84, 7.25], [-1.49, 3.28, 7.25], [-0.0, 4.72, 7.25], [-1.49, 0.4, 7.25], [-1.49, 3.38, 9.32], [-0.0, 4.83, 9.32], [-1.49, 0.5, 9.32], [-0.0, 1.94, 9.32], [-0.0, 4.93, 11.39], [-1.49, 0.61, 11.39], [-0.0, 2.05, 11.39], [-1.49, 3.49, 11.39], [-1.49, 0.71, 13.47], [-0.0, 2.15, 13.47], [-1.49, 3.59, 13.47], [-0.0, 5.03, 13.47], [-0.0, 2.26, 15.54], [-1.49, 3.7, 15.54], [-0.0, 5.14, 15.54], [-1.49, 0.82, 15.54], [-1.49, 3.8, 17.61], [-0.0, 5.24, 17.61], [-1.49, 0.92, 17.61], [-0.0, 2.36, 17.61], [-0.0, 5.35, 19.68], [-1.49, 1.02, 19.68], [-0.0, 2.47, 19.68], [-1.49, 3.91, 19.68], [-1.49, 1.13, 21.76], [-0.0, 2.57, 21.76], [-1.49, 4.01, 21.76], [-0.0, 5.45, 21.76], [-0.0, 2.67, 23.83], [-1.49, 4.12, 23.83], [-0.0, 5.56, 23.83], [-1.49, 1.23, 23.83], [-1.49, 4.22, 25.9], [0.0, 5.66, 25.9], [-1.49, 1.34, 25.9], [-0.0, 2.78, 25.9], [-2.99, -0.0, 27.97], [-1.49, 1.44, 27.97], [-2.99, 2.88, 27.97], [-1.49, 4.32, 27.97], [-8.96, 1.84, 7.25], [-10.45, 3.28, 7.25], [-8.96, 4.72, 7.25], [-10.45, 0.4, 7.25], [-10.45, 3.38, 9.32], [-8.96, 4.83, 9.32], [-10.45, 0.5, 9.32], [-8.96, 1.94, 9.32], [-8.96, 4.93, 11.39], [-10.45, 0.61, 11.39], [-8.96, 2.05, 11.39], [-10.45, 3.49, 11.39], [-10.45, 0.71, 13.47], [-8.96, 2.15, 13.47], [-10.45, 3.59, 13.47], [-8.96, 5.03, 13.47], [-8.96, 2.26, 15.54], [-10.45, 3.7, 15.54], [-8.96, 5.14, 15.54], [-10.45, 0.82, 15.54], [-10.45, 3.8, 17.61], [-8.96, 5.24, 17.61], [-10.45, 0.92, 17.61], [-8.96, 2.36, 17.61], [-8.96, 5.35, 19.68], [-10.45, 1.02, 19.68], [-8.96, 2.47, 19.68], [-10.45, 3.91, 19.68], [-10.45, 1.13, 21.76], [-8.96, 2.57, 21.76], [-10.45, 4.01, 21.76], [-8.96, 5.45, 21.76], [-8.96, 2.67, 23.83], [-10.45, 4.12, 23.83], [-8.96, 5.56, 23.83], [-10.45, 1.23, 23.83], [-10.45, 4.22, 25.9], [-8.96, 5.66, 25.9], [-10.45, 1.34, 25.9], [-8.96, 2.78, 25.9], [0.0, 0.0, 27.97], [-10.45, 1.44, 27.97], [-11.94, 2.88, 27.97], [-10.45, 4.32, 27.97], [-2.67, 4.81, 49.71], [-1.15, 0.87, 50.35], [-11.85, 4.78, 49.09], [-3.55, 2.94, 48.35], [-1.6, 1.54, 48.13], [-11.75, 2.9, 47.32], [-9.88, 1.62, 46.59], [-2.1, 0.19, 46.2], [-0.2, 4.4, 45.21], [-10.31, 0.4, 44.59], [-2.48, 1.53, 43.98], [-0.59, 3.07, 43.0], [-10.74, 1.6, 42.58], [-2.94, 0.04, 41.88], [-1.11, 4.48, 41.16], [-11.26, 0.19, 40.74], [-3.41, 1.52, 39.77], [-1.57, 3.29, 39.15], [-11.66, 1.53, 38.54], [-3.79, 0.18, 37.56], [-2.0, 4.48, 37.13], [-0.17, 0.04, 36.43], [-10.28, 4.48, 35.72], [-2.52, 3.07, 35.3], [-0.68, 1.43, 34.19], [-10.71, 3.25, 33.77], [-3.05, 4.2, 33.03], [-1.19, 0.0, 32.02], [-11.16, 4.5, 31.79], [-3.37, 2.84, 30.79], [-1.48, 1.56, 30.21], [-11.4, 2.64, 30.43], [-8.64, 1.93, 49.71], [-7.12, 3.76, 50.35], [-5.87, 1.9, 49.09], [-9.52, 0.05, 48.35], [-7.57, 4.42, 48.13], [-5.78, 0.02, 47.32], [-3.91, 4.51, 46.59], [-8.07, 3.08, 46.2], [-6.17, 1.52, 45.21], [-4.33, 3.29, 44.59], [-8.46, 4.41, 43.98], [-6.56, 0.18, 43.0], [-4.77, 4.48, 42.58], [-8.91, 2.92, 41.88], [-7.08, 1.6, 41.16], [-5.29, 3.07, 40.74], [-9.38, 4.4, 39.77], [-7.54, 0.4, 39.15], [-5.69, 4.41, 38.54], [-9.76, 3.07, 37.56], [-7.97, 1.6, 37.13], [-6.14, 2.92, 36.43], [-4.31, 1.6, 35.72], [-8.49, 0.19, 35.3], [-6.65, 4.32, 34.19], [-4.74, 0.37, 33.77], [-9.02, 1.31, 33.02], [-7.16, 2.88, 32.02], [-5.19, 1.62, 31.79], [-9.34, 5.72, 30.79], [-7.45, 4.44, 30.21], [-5.43, 5.53, 30.43]], "relaxed_positions_A": [[-5.97, 1.84, 7.25], [-7.46, 3.28, 7.25], [-5.97, 4.72, 7.25], [-7.46, 0.4, 7.25], [-7.46, 3.38, 9.32], [-5.97, 4.83, 9.32], [-7.46, 0.5, 9.32], [-5.97, 1.94, 9.32], [-5.97, 4.93, 11.39], [-7.46, 0.61, 11.39], [-5.97, 2.05, 11.39], [-7.46, 3.49, 11.39], [-7.46, 0.71, 13.47], [-5.97, 2.15, 13.47], [-7.46, 3.59, 13.47], [-5.97, 5.03, 13.47], [-5.97, 2.26, 15.54], [-7.46, 3.7, 15.54], [-5.97, 5.14, 15.54], [-7.46, 0.82, 15.54], [-7.46, 3.8, 17.61], [-5.97, 5.24, 17.61], [-7.46, 0.92, 17.61], [-5.97, 2.36, 17.61], [-5.97, 5.35, 19.68], [-7.46, 1.02, 19.68], [-5.97, 2.47, 19.68], [-7.46, 3.91, 19.68], [-7.46, 1.13, 21.76], [-5.97, 2.57, 21.76], [-7.46, 4.01, 21.76], [-5.97, 5.45, 21.76], [-5.97, 2.67, 23.81], [-7.47, 4.11, 23.87], [-5.97, 5.56, 23.83], [-7.47, 1.23, 23.81], [-7.47, 4.24, 25.91], [-5.99, 5.65, 25.89], [-7.46, 1.33, 25.9], [-5.98, 2.78, 25.92], [-9.01, 0.06, 27.98], [-7.47, 1.45, 27.93], [-8.98, 2.84, 27.92], [-7.47, 4.28, 28.27], [-2.99, 1.84, 7.25], [-4.48, 3.28, 7.25], [-2.99, 4.72, 7.25], [-4.48, 0.4, 7.25], [-4.48, 3.38, 9.32], [-2.99, 4.83, 9.32], [-4.48, 0.5, 9.32], [-2.99, 1.94, 9.32], [-2.99, 4.93, 11.39], [-4.48, 0.61, 11.39], [-2.99, 2.05, 11.39], [-4.48, 3.49, 11.39], [-4.48, 0.71, 13.47], [-2.99, 2.15, 13.47], [-4.48, 3.59, 13.47], [-2.99, 5.03, 13.47], [-2.99, 2.26, 15.54], [-4.48, 3.7, 15.54], [-2.99, 5.14, 15.54], [-4.48, 0.82, 15.54], [-4.48, 3.8, 17.61], [-2.99, 5.24, 17.61], [-4.48, 0.92, 17.61], [-2.99, 2.36, 17.61], [-2.99, 5.35, 19.68], [-4.48, 1.02, 19.68], [-2.99, 2.47, 19.68], [-4.48, 3.91, 19.68], [-4.48, 1.13, 21.76], [-2.99, 2.57, 21.76], [-4.48, 4.01, 21.76], [-2.99, 5.45, 21.76], [-2.99, 2.67, 23.82], [-4.48, 4.11, 23.79], [-2.98, 5.55, 23.82], [-4.48, 1.23, 23.79], [-4.49, 4.23, 25.86], [-2.98, 5.66, 25.92], [-4.47, 1.35, 25.87], [-2.97, 2.77, 25.92], [-5.91, 0.08, 27.95], [-4.47, 1.46, 27.84], [-5.96, 2.84, 27.89], [-4.49, 4.32, 27.83], [0.0, 1.84, 7.25], [-1.49, 3.28, 7.25], [0.0, 4.72, 7.25], [-1.49, 0.4, 7.25], [-1.49, 3.38, 9.32], [0.0, 4.83, 9.32], [-1.49, 0.5, 9.32], [0.0, 1.94, 9.32], [0.0, 4.93, 11.39], [-1.49, 0.61, 11.39], [0.0, 2.05, 11.39], [-1.49, 3.49, 11.39], [-1.49, 0.71, 13.47], [0.0, 2.15, 13.47], [-1.49, 3.59, 13.47], [0.0, 5.03, 13.47], [0.0, 2.26, 15.54], [-1.49, 3.7, 15.54], [0.0, 5.14, 15.54], [-1.49, 0.82, 15.54], [-1.49, 3.8, 17.61], [0.0, 5.24, 17.61], [-1.49, 0.92, 17.61], [0.0, 2.36, 17.61], [0.0, 5.35, 19.68], [-1.49, 1.02, 19.68], [0.0, 2.47, 19.68], [-1.49, 3.91, 19.68], [-1.49, 1.13, 21.76], [0.0, 2.57, 21.76], [-1.49, 4.01, 21.76], [0.0, 5.45, 21.76], [0.0, 2.67, 23.83], [-1.5, 4.12, 23.81], [-0.0, 5.55, 23.81], [-1.5, 1.23, 23.87], [-1.49, 4.21, 25.9], [-0.01, 5.66, 25.92], [-1.5, 1.35, 25.91], [-0.02, 2.77, 25.89], [-3.01, -0.04, 27.92], [-1.5, 1.4, 28.27], [-3.04, 2.94, 27.98], [-1.5, 4.33, 27.93], [-8.96, 1.84, 7.25], [-10.45, 3.28, 7.25], [-8.96, 4.72, 7.25], [-10.45, 0.4, 7.25], [-10.45, 3.38, 9.32], [-8.96, 4.83, 9.32], [-10.45, 0.5, 9.32], [-8.96, 1.94, 9.32], [-8.96, 4.93, 11.39], [-10.45, 0.61, 11.39], [-8.96, 2.05, 11.39], [-10.45, 3.49, 11.39], [-10.45, 0.71, 13.47], [-8.96, 2.15, 13.47], [-10.45, 3.59, 13.47], [-8.96, 5.03, 13.47], [-8.96, 2.26, 15.54], [-10.45, 3.7, 15.54], [-8.96, 5.14, 15.54], [-10.45, 0.82, 15.54], [-10.45, 3.8, 17.61], [-8.96, 5.24, 17.61], [-10.45, 0.92, 17.61], [-8.96, 2.36, 17.61], [-8.96, 5.35, 19.68], [-10.45, 1.02, 19.68], [-8.96, 2.47, 19.68], [-10.45, 3.91, 19.68], [-10.45, 1.13, 21.76], [-8.96, 2.57, 21.76], [-10.45, 4.01, 21.76], [-8.96, 5.45, 21.76], [-8.96, 2.67, 23.82], [-10.45, 4.11, 23.79], [-8.96, 5.56, 23.82], [-10.45, 1.23, 23.79], [-10.45, 4.23, 25.87], [-8.94, 5.65, 25.92], [-10.46, 1.35, 25.86], [-8.95, 2.78, 25.92], [0.01, -0.04, 27.89], [-10.46, 1.43, 27.83], [-11.88, 2.96, 27.95], [-10.44, 4.34, 27.84], [-2.61, 4.93, 49.67], [-1.09, 0.99, 50.31], [-11.78, 4.9, 49.05], [-3.48, 3.06, 48.31], [-1.53, 1.66, 48.09], [-11.68, 3.02, 47.28], [-9.81, 1.74, 46.55], [-2.03, 0.31, 46.16], [-0.14, 4.52, 45.17], [-10.24, 0.52, 44.55], [-2.42, 1.65, 43.94], [-0.53, 3.19, 42.96], [-10.67, 1.72, 42.54], [-2.87, 0.15, 41.84], [-1.04, 4.6, 41.12], [-11.19, 0.31, 40.7], [-3.34, 1.64, 39.73], [-1.5, 3.41, 39.11], [-11.59, 1.65, 38.5], [-3.73, 0.3, 37.52], [-1.93, 4.6, 37.09], [-0.1, 0.15, 36.39], [-10.22, 4.6, 35.68], [-2.45, 3.19, 35.26], [-0.58, 1.56, 34.17], [-10.63, 3.4, 33.7], [-2.96, 4.33, 32.99], [-1.09, 0.15, 32.01], [-11.06, 4.65, 31.72], [-3.28, 2.98, 30.71], [-1.41, 1.64, 30.15], [-11.28, 2.78, 30.35], [-8.58, 2.05, 49.67], [-7.06, 3.87, 50.31], [-5.81, 2.02, 49.05], [-9.45, 0.17, 48.31], [-7.5, 4.54, 48.09], [-5.71, 0.14, 47.28], [-3.84, 4.62, 46.55], [-8.0, 3.19, 46.16], [-6.11, 1.64, 45.17], [-4.27, 3.41, 44.55], [-8.39, 4.53, 43.94], [-6.5, 0.3, 42.96], [-4.7, 4.6, 42.54], [-8.84, 3.04, 41.84], [-7.02, 1.72, 41.12], [-5.22, 3.19, 40.7], [-9.31, 4.52, 39.73], [-7.47, 0.52, 39.11], [-5.62, 4.53, 38.5], [-9.7, 3.19, 37.52], [-7.9, 1.72, 37.09], [-6.07, 3.04, 36.39], [-4.25, 1.72, 35.68], [-8.42, 0.31, 35.26], [-6.56, 4.45, 34.17], [-4.66, 0.51, 33.7], [-8.93, 1.45, 32.99], [-7.06, 3.03, 32.01], [-5.09, 1.77, 31.72], [-9.25, 5.87, 30.71], [-7.38, 4.53, 30.15], [-5.31, 5.66, 30.35]], "largest_force_eV_per_A": 0.07}, "run_times": ["structure search with the learned potential PET-MAD and D3 (240 atoms): 366 s on 16 vCPUs (AMD EPYC).", "r²SCAN+rVV10 potentials and edges of a bulk crystal in our DFT code, 2 runs (4 to 8 atoms): 5 to 6 s each on 16 vCPUs (AMD EPYC).", "HSE06 band edges of a bulk crystal in our DFT code, 2 runs (4 to 8 atoms): 9 to 26 s each on 16 vCPUs (AMD EPYC, Intel Xeon).", "r²SCAN+rVV10 relaxation of a slab in our DFT code, 2 runs (240 atoms): 3,394 to 3,398 s each on 60 vCPUs (Intel Xeon).", "r²SCAN+rVV10 single point of a slab in our DFT code, 2 runs (240 atoms): 362 to 545 s each on 60 vCPUs (Intel Xeon).", "r²SCAN+rVV10 relaxation of a slab in our DFT code, 3 runs (64 to 176 atoms): 60 to 876 s each on 16 vCPUs (AMD EPYC, Intel Xeon).", "r²SCAN+rVV10 single point of a slab in our DFT code, 3 runs (64 to 176 atoms): 34 to 182 s each on 16 vCPUs (AMD EPYC, Intel Xeon)."]}